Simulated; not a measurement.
{"formula": "BaNb2O4", "space_group": "Pbcm", "property": "Seebeck coefficient against doping and temperature", "of": {"carriers": "electrons"}, "method": {"name": "Boltzmann equation at a constant relaxation time, on HSE06's bands with spin–orbit coupling, as our own script fitted them to its levels and r²SCAN's", "program": "The DFT code and BoltzTraP2 26.3.1", "known_error": "In our tests on 16 doped crystals with gaps under 1 eV in r²SCAN, it missed 66 measured coefficients by 20 μV/K in the median, and nine in ten by under 70."}, "notes": ["BoltzTraP2 interpolated the bands from 249 k-points that symmetry leaves distinct, and misses further points near the edges by about 3 meV.", "Each mass is that of one parabolic band with as many electrons and the same conductivity or Seebeck coefficient.", "The values without an axis are for grains of all orientations side by side.", "While one sign of carrier conducts, the coefficient depends on how the relaxation time changes with energy, and not on its length. The second set of values has scattering in proportion to the density of states, which in doped crystals missed measurements by more, nearly always falling short, and sometimes had the wrong sign.", "The highest power factor is sought among the dopings of 10¹⁷ to 10²¹ per cm³ that give the coefficient the carriers' own sign, and leave the Fermi level within 0.5 eV of the gap.", "Doping only moves the Fermi level in the static crystal's bands, which is crude at 10²¹ per cm³. Phonon drag and polarons are left out, and whether the crystal can be so doped or so heated isn't calculated."], "caution": "Some of these results are doubtful; see the notes after them.", "values": {"net_doping_per_cm3": [1e+18, 1e+19, 1e+20, 1e+21], "seebeck_coefficient_microvolt_per_K": {"300 K": [-653, -454, -258, -81], "600 K": [-721, -522, -325, -134], "900 K": [-757, -560, -362, -167]}, "seebeck_coefficient_with_scattering_by_density_of_states_microvolt_per_K": {"300 K": [-624, -426, -235, -94], "600 K": [-714, -516, -320, -134], "900 K": [-736, -553, -355, -158]}, "seebeck_coefficient_by_axis_microvolt_per_K": {"a": {"300 K": [-642, -444, -248, -78], "600 K": [-717, -519, -321, -136], "900 K": [-760, -564, -366, -176]}, "b": {"300 K": [-656, -458, -263, -80], "600 K": [-718, -519, -321, -124], "900 K": [-745, -548, -350, -150]}, "c": {"300 K": [-663, -465, -267, -86], "600 K": [-727, -529, -330, -137], "900 K": [-760, -563, -365, -168]}}, "conductivity_over_relaxation_time_1e18_per_ohm_m_s": {"300 K": [0.021, 0.21, 2.1, 17], "600 K": [0.019, 0.19, 1.8, 17], "900 K": [0.018, 0.18, 1.8, 17]}, "conductivity_over_relaxation_time_by_axis_1e18_per_ohm_m_s": {"a": {"300 K": [0.027, 0.27, 2.6, 20], "600 K": [0.023, 0.23, 2.2, 20], "900 K": [0.022, 0.21, 2.1, 21]}, "b": {"300 K": [0.015, 0.15, 1.4, 13], "600 K": [0.013, 0.13, 1.3, 12], "900 K": [0.012, 0.12, 1.2, 11]}, "c": {"300 K": [0.021, 0.21, 2.1, 19], "600 K": [0.02, 0.2, 2.0, 19], "900 K": [0.019, 0.19, 1.9, 19]}}, "undoped_seebeck_coefficient_microvolt_per_K": {"900 K": 277}, "undoped_seebeck_coefficient_with_scattering_by_density_of_states_microvolt_per_K": {"900 K": 753}, "undoped_seebeck_coefficient_by_axis_microvolt_per_K": {"a": {"900 K": 264}, "b": {"900 K": 302}, "c": {"900 K": 274}}, "undoped_conductivity_over_relaxation_time_1e18_per_ohm_m_s": {"900 K": 0.0011}, "undoped_conductivity_over_relaxation_time_by_axis_1e18_per_ohm_m_s": {"a": {"900 K": 0.0013}, "b": {"900 K": 0.00081}, "c": {"900 K": 0.0012}}, "undoped_carriers_of_each_sign_per_cm3": {"900 K": 2e+16}, "fermi_level_above_the_conduction_band_bottom_eV": {"300 K": [-0.14, -0.08, -0.01, 0.09], "600 K": [-0.32, -0.2, -0.08, 0.08], "900 K": [-0.52, -0.34, -0.16, 0.05]}, "conductivity_mass_in_electron_masses": {"300 K": [1.3, 1.3, 1.4, 1.6], "600 K": [1.5, 1.5, 1.5, 1.6], "900 K": [1.6, 1.6, 1.6, 1.7]}, "seebeck_mass_in_electron_masses": {"300 K": [3.4, 3.4, 3.4, 2.8], "600 K": [2.9, 2.9, 2.9, 2.6], "900 K": [2.6, 2.6, 2.6, 2.4]}, "highest_power_factor_over_relaxation_time_1e10_W_per_m_K2_s": {"300 K": 17, "600 K": 32, "900 K": 47}, "doping_at_that_power_factor_per_cm3": {"300 K": 3e+20, "600 K": 6e+20, "900 K": 1e+21}, "seebeck_coefficient_at_that_power_factor_microvolt_per_K": {"300 K": -170, "600 K": -170, "900 K": -170}, "gap_of_these_bands_eV": 1.46}, "structure": {"cell": {"a": 5.12, "b": 13.248, "c": 5.907}, "sites": [["Ba", "4d", 0.2085, 0.0038, 0.25], ["Nb", "4c", 0.3481, 0.25, 0], ["Nb", "4d", 0.1533, 0.748, 0.25], ["O", "4d", 0.4815, 0.6519, 0.25], ["O", "4d", 0.4882, 0.8451, 0.25], ["O", "8e", 0.0127, 0.1513, 0.5045]], "relaxed_in": "r²SCAN", "starting_structure": "a guess, made by putting other elements into another crystal's structure, and relaxing or resizing it with learned potentials"}, "ground_state": {"method": "r²SCAN", "program": "dft", "energy_above_hull_meV_per_atom": 44, "magnetic_order": "none"}, "notes_on_the_results": {"notes": ["The bands are r²SCAN's, corrected by a fit to HSE06's own levels at 48 k-points. Near the edges the fit misses a point that is left out of it by about 8 meV, on average.", "The bands have a gap of 1.46 eV, against a gap of 0.96 eV in r²SCAN with spin–orbit coupling.", "Within 0.3 eV of their bottom, the conduction bands have minima at a point near k = (0.17, 0, 0.13) (2 valleys). Here k is in the reciprocal axes of the conventional cell. Near the conduction band's bottom the fit misses one of HSE06's own levels by 26 meV, so a valley there may be only the fit's, and the electrons' masses and coefficients may be well off. Valleys with a barrier of under 15 meV between them count as one.", "At 900 K and light doping, the undoped crystal's own electrons and holes shrink the second set's values, which then hang on the gap.", "The undoped values hang on the gap, and the coefficient above all on the assumption that electrons and holes have the same relaxation time. At 900 K they hold only for a perfect crystal, since a real one's defects can outnumber so few carriers. At 900 K the coefficient can be tens of μV/K off, since the sums count no state over 18 kT from the Fermi level. At 300 and 600 K the gap is too wide for the sums to give them.", "The remaining notes are on the crystal's structure and ground state.", "At its size, the gap in r²SCAN is typically 20 to 40% too narrow, by our tests, and can be under half the real one."]}, "run_times": {"this_property": ["r²SCAN+SOC single point with band energies, 8 runs (28 atoms, 48 k-points): from 32 s (bands at 6 k-points) to 1.7 min (bands at 27 k-points) on 16 vCPUs, summing to 9.8 min.", "Gaussian-process model of a hybrid's correction to the bands, 4 runs: 1 to 3 s each on 4 vCPUs (AMD EPYC), summing to 8 s.", "HSE06+SOC single point with band energies, 7 runs (28 atoms, 12 k-points, bands at 6 k-points, light settings): 2.1 to 3.3 min each on 32 vCPUs (Intel Xeon), summing to 18 min.", "BoltzTraP2, band interpolation and Boltzmann transport (28 atoms, 18 bands, 249 irreducible k-points): 5 s on 4 vCPUs (AMD EPYC).", "BoltzTraP2, band interpolation and search for valleys (28 atoms, 18 bands, 249 irreducible k-points): 3 s on 4 vCPUs (AMD EPYC).", "Together these used 12 vCPU-hours."]}}